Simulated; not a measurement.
{"formula": "Ba3Sr2Ti5O15", "space_group": "C2/m", "property": "relaxed structure and ground state", "method": {"name": "r²SCAN0", "program": "dft", "in_general": "The crystal is relaxed with density functional theory in a plane-wave PAW code, using r²SCAN0, a hybrid of r²SCAN with a quarter of exact exchange, with spin. DFT starts from a learned potential's guess (PET-MAD or PET-OMat) where that lies near the starting structure, and from the starting structure too where the guess goes far. A few collinear magnetic orders are tried wherever a moment survives, and the relaxation keeps the starting symmetry unless such an order lowers it. All this is at 0 K, for perfectly ordered crystals, without zero-point energy, spin–orbit coupling, a Hubbard U or long-range dispersion forces. Here r²SCAN relaxes each crystal first and searches its magnetic orders. r²SCAN0 then relaxes it again on a coarser k-mesh, and its energy is corrected to the usual mesh by the change that r²SCAN shows between the two. In HSE06, where we tested it, that leaves an error of about 2 meV per atom in an insulator, and up to 20 in a metal. Where both functionals give a crystal no moments and a gap of over 0.15 eV, and r²SCAN shows that the coarser mesh displaces its structure, that is corrected in the same way.", "caveats": ["Here k is in the reciprocal axes of the conventional cell. r²SCAN0 is meant for wide gaps. In our tests, those that it put under 5 eV were 0.8 eV too wide on average.", "The real crystal has Ba and Sr at random. This is an ordered model of it, in a supercell of five formula units, which isn't cubic."]}, "structure": {"cell": {"a": 16.675, "b": 5.563, "c": 6.814, "beta": 105.8}, "sites": [["Ba", "2a", 0, 0, 0], ["Ba", "4i", 0.4002, 0, 0.6016], ["Sr", "4i", 0.1997, 0, 0.8004], ["Ti", "2c", 0, 0, 0.5], ["Ti", "4i", 0.2011, 0, 0.2998], ["Ti", "4i", 0.3978, 0, 0.0995], ["O", "2b", 0, 0.5, 0], ["O", "4f", 0.25, 0.25, 0.5], ["O", "4i", 0.1006, 0, 0.3998], ["O", "4i", 0.2994, 0, 0.1988], ["O", "8j", 0.0523, 0.2475, 0.7002], ["O", "8j", 0.1532, 0.2504, 0.0972]], "relaxed_in": "r²SCAN0", "starting_structure": "a guess, made by putting Sr on some of the Ba sites of a supercell of BaTiO3", "before_relaxation": {"space_group": "C2/m", "cell": {"a": 16.793, "b": 5.598, "c": 6.856, "beta": 105.79}, "sites": [["Ba", "2a", 0, 0, 0], ["Ba", "4i", 0.4, 0, 0.6], ["Sr", "4i", 0.2, 0, 0.8], ["Ti", "2c", 0, 0, 0.5], ["Ti", "4i", 0.2, 0, 0.3], ["Ti", "4i", 0.4, 0, 0.1], ["O", "2b", 0, 0.5, 0], ["O", "4f", 0.25, 0.25, 0.5], ["O", "4i", 0.1, 0, 0.4], ["O", "4i", 0.3, 0, 0.2], ["O", "8j", 0.05, 0.25, 0.7], ["O", "8j", 0.15, 0.25, 0.1]]}}, "values": {"volume_Å3_per_atom": 12.16, "density_g_per_cm3": 5.82, "band_gap_eV": 4.36, "least_direct_gap_eV": 4.49, "magnetic_order": "none"}, "notes_on_the_results": {"notes": ["Relaxed Ba₃Sr₂Ti₅O₁₅: space group C2/m, 25 atoms in the primitive cell, 12.16 Å³ per atom, 5.82 g/cm³", "Neighbours: Ba1 and Ba2 have 12 O at 2.77 to 2.83 Å [BaO₁₂ cuboctahedron]. Sr has 12 O at 2.74 to 2.79 Å [SrO₁₂ cuboctahedron]. Ti1, Ti2 and Ti3 have 6 O at 1.94 to 2.00 Å [TiO₆ octahedron]. O1 has 2 Ti at 2.00 Å (180° apart) and 4 Ba (2 at 2.77 and 2 at 2.78 Å). O2 and O6 have 2 Ti at 1.96 to 1.97 Å (178 to 180° apart), 2 Ba at 2.78 to 2.83 Å and 2 Sr at 2.74 to 2.79 Å. O3 and O5 have 2 Ti at 1.97 to 1.98 Å (179 to 180° apart), 1 Sr at 2.74 to 2.78 Å and 3 Ba at 2.78 to 2.82 Å. O4 has 2 Ti at 1.94 Å (180° apart), 3 Sr (1 at 2.77 and 2 at 2.78 Å) and 1 Ba at 2.80 Å. The shortest Sr–Ti distance is 3.38 Å, Ba–Ti 3.40 Å, Ti–Ti 3.88 Å, Ba–Sr 3.92 Å, Ba–Ba 3.93 Å and Sr–Sr 3.93 Å.", "Formation energy: −3.472 eV per atom, from bcc Ba (space group Im-3m), fcc Sr (space group Fm-3m, ferromagnetic in the lowest state that our search found in r²SCAN0, unlike the real metal), ω-Ti (space group P6/mmm; r²SCAN0 puts this form 25 meV per atom lower than hcp Ti) and O₂ molecules.", "Magnetism: no moments.", "r²SCAN had relaxed the crystal to 12.42 Å³ per atom.", "Band gap (r²SCAN0): 4.36 eV, indirect, from the zone-boundary point k = (1, 0, −0.5) to Γ. The least direct gap is 4.49 eV, at a point near k = (0.1, 0.06, 0.11). On this structure r²SCAN's gap is 2.25 eV, and its least direct gap is 2.37 eV. Here k is in the reciprocal axes of the conventional cell. r²SCAN0 is meant for wide gaps. In our tests, those that it put under 5 eV were 0.8 eV too wide on average."]}, "run_times": {"this_calculation": ["The learned potential PET-MAD, first guess at the structure, which DFT may not use (25 atoms): 16 s on 4 vCPUs (AMD EPYC).", "r²SCAN single point, 3 runs (25 atoms): from 6 s (36 k-points, spin-polarised) to 14 s (144 k-points) on 16 vCPUs (AMD EPYC), summing to 29 s.", "r²SCAN single point (25 atoms, 20 k-points): 12 s on 4 vCPUs (Intel Xeon).", "r²SCAN relaxation (25 atoms, 36 k-points, 4 steps): 9 s on 16 vCPUs (AMD EPYC).", "r²SCAN0 relaxation (25 atoms, 20 k-points, 6 steps): 72 s on 16 vCPUs (AMD EPYC).", "r²SCAN single point with band energies, 3 runs (25 atoms, 36 k-points): from 7 s (bands at 35 k-points) to 12 s (bands at 86 k-points) on 16 vCPUs (AMD EPYC), summing to 29 s.", "r²SCAN single point with band energies (25 atoms, 36 k-points, bands at 10 k-points): 17 s on 4 vCPUs (Intel Xeon).", "r²SCAN0 single point with band energies (25 atoms, 36 k-points, bands at 9 k-points): 45 s on 16 vCPUs (AMD EPYC).", "Together these used 52 vCPU-minutes."]}}